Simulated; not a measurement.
{"series": "Local modes of B_Si–O_C(+1) across hosts", "what_changes": "the host", "about": "These values are gathered from the members' own records, and the series may have further members that aren't given here. A pair of members is compared in the methods that have both. The methods disagree on it if two put it in opposite orders, each by more than any stated margin, and it's otherwise too close to tell if one is within that margin. Signs are counted likewise. A percentage is null where the mean size is within the margin. Agreement between methods doesn't show that they're right.", "quantities": [{"quantity": "the harmonic wavenumber of the highest local vibrational mode of the defect's light atoms and their neighbours, in cm⁻¹", "methods_and_checks": ["Plane-wave PAW DFT in VASP, by finite displacements, in cells of 64 to 224 sites. Each method relaxes the defect itself, on one fixed lattice. A mode counts as local only outside the host's phonon bands, so a defect with none may still vibrate faster than one whose mode lies in a gap between them. Another method's value is for the mode that is highest in r²SCAN, though it may not be that method's own highest. It's r²SCAN's value times their ratio, which may be from a smaller cell or fewer k-points. A small v is a vacancy. For modes of heavier atoms, r²SCAN passed a check against 45 measured lines in semiconductors, with none in an oxide. It found no mode for one. Its harmonic values of the rest were 2.0% off on average and 9% at worst, and its changes between defects in one host were 8% off, with the right sign in 269 of the 270 that were over 3%. HSE06 was about 2% off, and PBEsol and RPBE 3 to 4% too low."], "members": [{"member": "3C-SiC", "note": "In r²SCAN it lies in the gap between the host's phonon bands, from 644 to 743 cm⁻¹. It's mostly a motion of the atoms about the light ones.", "r²SCAN": 700.0, "HSE06": 705.0, "PBEsol": 691.0, "RPBE": 696.0}, {"member": "4H-SiC", "note": "In r²SCAN it lies in the gap between the host's phonon bands, from 627 to 740 cm⁻¹. It's mostly a motion of the atoms about the light ones.", "r²SCAN": 700.0, "HSE06": 705.0, "PBEsol": 691.0, "RPBE": 697.0}], "agreement": {"margin": 10.0, "all methods": {"on_each_member's_sign": {"agree": 2, "disagree": 0}, "on_each_pair's_order": {"agree": 0, "disagree": 0, "too_close_to_tell": 1}}, "HSE06 against r²SCAN": {"on_each_member's_sign": {"agree": 2, "disagree": 0}, "on_each_pair's_order": {"agree": 0, "disagree": 0, "too_close_to_tell": 1}, "mean_difference": 5.0, "mean_absolute_difference_as_percent_of_the_mean_size": 0.7, "mean_absolute_difference_in_changes_between_members_as_percent_of_their_mean_size": null}, "PBEsol against r²SCAN": {"on_each_member's_sign": {"agree": 2, "disagree": 0}, "on_each_pair's_order": {"agree": 0, "disagree": 0, "too_close_to_tell": 1}, "mean_difference": -9.0, "mean_absolute_difference_as_percent_of_the_mean_size": 1.3, "mean_absolute_difference_in_changes_between_members_as_percent_of_their_mean_size": null}, "RPBE against r²SCAN": {"on_each_member's_sign": {"agree": 2, "disagree": 0}, "on_each_pair's_order": {"agree": 0, "disagree": 0, "too_close_to_tell": 1}, "mean_difference": -3.5, "mean_absolute_difference_as_percent_of_the_mean_size": 0.5, "mean_absolute_difference_in_changes_between_members_as_percent_of_their_mean_size": null}}}]}